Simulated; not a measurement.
{"property": "cleavage", "host": "Si3N4", "host_structure": "β-Si3N4-type", "plane": "(1 1 -2 1)", "series": ["The cleavage of β-Si3N4-type Si3N4", "The cleavage of β-Si3N4-type crystals on (1 1 -2 1)"], "definition": "The work of separation is the energy to part the crystal at a cut, per unit area, and so is the sum of the two new faces' energies. The rigid one moves the two sides apart with no atom relaxed, and the traction is its slope with the opening. The rigid values are those of the cut that is given, which of those that were tried is the weakest rigidly, without spin. The relaxed ones are those of the slab's own cut, which relaxes lower, and to which any reconstruction, or start that names no cut, belongs. The lowest work also counts any wider cell that was searched. Griffith's toughness is the stress intensity at which a sharp mode-I crack on this plane releases the lowest work, by anisotropic elasticity in plane strain. It is given as a range over the directions of the crack's front. It leaves out lattice trapping and plastic flow, so a ductile metal's real toughness is far higher. The z axis is the plane's normal, so a slab's upper face is (1 1 -2 1).", "method": "r²SCAN in VASP 6.6.1 (a patched build), on 84 atoms that are 13.8 Å thick, in a cell of 8.14 × 8.14 Å at 108°, with about 12.5 Å of vacuum once they're apart. The learned potential PET-MAD ranked 21 cuts of the plane's own cell, and searched the lowest for other forms, in 160 relaxations from shakes and bursts of heat. No wider cell was searched. r²SCAN then relaxed the starts that are listed, and every value and structure here is DFT's. No atom was added or removed, and a reconstruction of a longer period would be missed. Forms in which N or O pairs as in a molecule were left out, where there was any other. Proposed forms in which a layer peels off were left out, since in a metastable crystal they begin another phase. So were clean faces on which the search's heat or hard shakes had put an atom on another element's site, or sunk one metal below another, which takes diffusion. The slab's middle, with 24 of its atoms, was held as in the crystal. The rest was relaxed on 4 k-points, and the energy is on 8 k-points, with Gaussian smearing of 0.07 eV and, where its faces differ, a dipole correction. A relaxation had that only if the slab has a gap and its two vacuum levels differ by over 1 eV. The closed cell has the same points in the plane, and its cut was opened by lengthening its third vector. All values are from plane waves to 600 eV and the PAW datasets Si and N_GW_new. Stresses were corrected for the basis's Pulay stress. Moments, parallel on each face, were tried on the atoms that lose bonds, in the rigid cut and in any low slab with a gap under 0.6 eV. A magnetic state is given if it's over 4 meV lower, so where moments are just setting in, a traction can be too high by a few per cent of the peak. PBEsol and r²SCAN+rVV10 repeated the key energies, and the traction at r²SCAN's peak, as single points on its structures, strained to their own lattices, but for r²SCAN+rVV10, which is on r²SCAN's. HSE06 repeated the relaxed work on the unstrained structures and 4 k-points, with r²SCAN's change to the finer mesh added. The other functionals had the starting moments of r²SCAN's magnetic states, and tried no others. Bader's charges are from critic2. Neighbours are listed out to 2.11 Å, or to 1.22 times the nearest one's distance if that is more, and gaps are those on the k-mesh. There is no spin–orbit coupling, zero-point motion or temperature.", "known_errors": "On the cases calculated so far, the main method missed its check against published measurements, most of them taken from abstracts or at second hand: Griffith's toughness was off by 31% (0.18 MPa√m) at the median of 37 measured planes of brittle crystals, and too low in 25, and the order was right in 92% of the pairs whose measurements differ by over 30%. The plane of lowest toughness was one that is seen to cleave most readily in 36 of 47 crystals. In a sample of planes, a finer k-mesh or a thicker slab moved the work by under 1%, but by 3% where a face reconstructs deeply. Single points in a second code, our DFT code, on the same structures gave most works within 2%, and all within about 4%. With dispersion a slab still attracts its images: twice the vacuum raised such functionals' works by up to 0.013 J/m², which is 3% of a layered crystal's. A harder search of the wider cells was then added wherever a wider form competes, except in metallic elements, but such a plane may have a still lower one. The traction is that of the cut of the lowest rigid work, and on the learned potential another cut's peak is over 10% lower in 4% of planes.", "doubts": ["Some of these results are doubtful; see the notes after them."], "rigid_work_of_separation_J_per_m2": {"r2SCAN": 8.52, "PBEsol": 8.23, "r2SCAN+rVV10": 8.91}, "relaxed_work_of_separation_J_per_m2": {"r2SCAN": 5.95, "PBEsol": 5.48, "r2SCAN+rVV10": 6.35, "HSE06": 5.77}, "agreement_on_the_lowest_work": "The methods span 0.87 J/m², or 15% of their mean size.", "peak_traction_GPa": {"r2SCAN": 68.2, "PBEsol": 64.4, "r2SCAN+rVV10": 69.0}, "agreement_on_the_traction": "The methods span 4.6 GPa, or 7% of their mean size.", "opening_at_the_peak_r2SCAN_ang": 0.56, "Griffith_toughness_r2SCAN_MPa_sqrt_m": [1.45, 1.54], "stiffness_along_the_normal_r2SCAN_GPa": 443, "cut": {"bonds_broken_in_the_cell": "2 Si–N of 1.73 Å, 6 Si–N of 1.74 Å", "outermost_atoms": "1 Si on both faces", "gap_between_its_atomic_planes_ang": 0.52, "bonds_broken_per_nm2": 12.7, "rigid_work_per_broken_bond_r2SCAN_eV": 4.19}, "perfect_crystal_r2SCAN": {"space_group": "P6_3/m (176)", "conventional_cell_to_which_the_indices_refer": {"a_ang": 7.603, "c_ang": 2.904, "gamma": 120.0}, "gap_eV": 4.99, "atoms": [{"element": "Si", "neighbours_ang": "4 N at 1.733", "bader_charge_e": 3.1}, {"element": "N", "neighbours_ang": "3 Si at 1.729", "bader_charge_e": -2.33}, {"element": "N", "neighbours_ang": "3 Si at 1.735", "bader_charge_e": -2.33}]}, "rigid_opening_r2SCAN": {"columns": ["opening_ang", "energy_J_per_m2", "traction_GPa", "gap_eV", "largest_moment_muB"], "rows": ["0 | 0.0 | 0.0 | 5.06 | –", "0.15 | 0.314 | 38.2 | 4.88 | –", "0.3 | 1.054 | 58.1 | 4.54 | –", "0.45 | 2.0 | 66.7 | 4.03 | –", "0.56 | 2.745 | 68.2 | 3.58 | –", "0.6 | 3.017 | 68.1 | 3.4 | –", "0.8 | 4.343 | 63.6 | 2.28 | –", "1.05 | 5.806 | 52.9 | 1.04 | –", "1.4 | 7.323 | 32.8 | 0.14 | –", "1.9 | 8.118 | 10.1 | 0.43 | 0.46", "2.6 | 8.461 | 1.62 | 0.13 | 0.5", "3.6 | 8.562 | 0.39 | 0.23 | 0.54", "apart | 8.518 | – | 0.18 | 0.54"]}, "starts_on_the_coarser_mesh_r2SCAN": [{"start": "the rigid cut", "work_J_per_m2": 5.95, "ended": "as the one given"}, {"start": "the rigid cut", "cut": {"bonds_broken_in_the_cell": "2 Si–N of 1.73 Å, 6 Si–N of 1.74 Å", "outermost_atoms": "1 Si on both faces", "gap_between_its_atomic_planes_ang": 0.52}, "work_J_per_m2": 6.25}, {"start": "the rigid cut", "cut": {"bonds_broken_in_the_cell": "1 Si–N of 1.73 Å, 8 Si–N of 1.74 Å", "outermost_atoms": "1 Si on the upper face and 1 N on the lower", "shape": "the sides interlock by 1.37 Å"}, "ended": "unconverged"}, {"start": "the potential's lowest", "cut": {"bonds_broken_in_the_cell": "2 Si–N of 1.73 Å, 6 Si–N of 1.74 Å", "outermost_atoms": "1 Si on both faces", "gap_between_its_atomic_planes_ang": 0.52}, "work_J_per_m2": 6.28}, {"start": "a shake of the best", "work_J_per_m2": 5.95}], "relaxed_slab_r2SCAN": {"its_own_cut": {"bonds_broken_in_the_cell": "2 Si–N of 1.73 Å, 6 Si–N of 1.74 Å", "outermost_atoms": "1 Si on both faces", "shape": "the sides interlock by 0.52 Å"}, "slab_gap_eV": 2.87, "ionisation_energy_of_the_highest_filled_level_which_may_be_a_surface_state_eV": 5.82, "outermost_atoms_of_either_face": [{"element": "N", "depth_ang": 0.0, "moved_outwards_ang": 0.21, "moved_sideways_ang": 0.15, "neighbours_ang": "1 Si at 1.681, 1 Si at 1.724, 1 Si at 1.819", "bader_charge_e": -2.28}, {"element": "Si", "depth_ang": 0.39, "moved_outwards_ang": -0.31, "moved_sideways_ang": 0.18, "neighbours_ang": "1 N at 1.602, 2 N at 1.682", "bader_charge_e": 2.96}, {"element": "N", "depth_ang": 0.57, "moved_outwards_ang": -0.06, "moved_sideways_ang": 0.3, "neighbours_ang": "1 Si at 1.687, 1 Si at 1.788, 1 Si at 1.858", "bader_charge_e": -2.26}, {"element": "N", "depth_ang": 0.6, "moved_outwards_ang": -0.07, "moved_sideways_ang": 0.82, "neighbours_ang": "1 Si at 1.683, 1 Si at 1.744, 1 Si at 1.878", "bader_charge_e": -2.26}, {"element": "Si", "depth_ang": 0.67, "moved_outwards_ang": -1.3, "moved_sideways_ang": 0.39, "neighbours_ang": "1 N at 1.687, 2 N at 1.729, 1 N at 2.065", "bader_charge_e": 2.99}], "structure": {"cell_ang": [[8.139, 0.0, 0.0], [-2.515, 7.741, 0.0], [0.0, 0.0, 26.9]], "atoms_ang": ["Si -1.838 0.762 7.649", "N -0.372 -0.362 7.449", "N -0.857 -5.908 7.476", "N 3.152 -3.233 7.637", "N -5.673 0.048 7.642", "N -0.791 2.111 7.974", "N -1.774 -2.833 7.959", "Si -0.833 -4.312 8.009", "N -2.911 -0.386 8.225", "Si -4.321 0.635 8.316", "Si -0.287 -2.044 7.546", "Si -2.605 -1.792 9.098", "Si 1.864 -4.110 7.266", "N 0.344 -3.504 6.881", "Si -0.411 2.024 9.675", "N 0.838 0.881 9.803", "N -0.421 -4.180 9.725", "N 4.038 -1.952 9.955", "N -4.516 1.263 9.995", "N 0.031 3.569 10.267", "N -1.397 -1.544 10.338", "Si -0.058 -2.616 10.374", "N -1.740 1.274 10.494", "Si -3.219 2.161 10.680", "Si 1.093 -0.158 8.453", "Si -1.543 -0.199 11.394", "Si 2.743 -2.775 9.183", "N 1.041 -1.923 9.122", "Si 0.589 3.394 11.893", "N 1.899 2.264 12.003", "N 0.497 -2.665 12.024", "N 5.118 -0.459 12.240", "N -3.487 2.703 12.323", "N 1.133 4.910 12.539", "N -0.268 -0.019 12.560", "Si 1.042 -1.150 12.670", "N -0.701 2.769 12.859", "Si -2.188 3.643 12.986", "Si 2.167 0.981 10.869", "Si -0.505 1.270 13.697", "Si 3.817 -1.411 11.583", "N 2.332 -0.525 11.705", "Si 1.626 4.821 14.201", "N 2.936 3.690 14.311", "N 1.534 -1.239 14.332", "N 6.154 0.968 14.548", "N -2.450 4.130 14.631", "N 2.170 6.336 14.847", "N 0.768 1.407 14.868", "Si 2.078 0.277 14.978", "N 0.335 4.196 15.166", "Si -1.150 5.082 15.288", "Si 3.172 2.401 13.174", "Si 0.501 2.690 16.002", "Si 4.855 0.028 13.885", "N 3.368 0.902 14.012", "Si 2.725 6.287 16.497", "N 4.064 5.215 16.533", "N 2.636 0.102 16.604", "N 7.183 2.408 16.876", "N -1.371 5.623 16.916", "N 3.088 7.851 17.146", "N 1.829 2.790 17.068", "Si 3.079 1.647 17.196", "N 1.627 5.594 17.749", "Si -0.076 6.446 17.688", "Si 4.210 3.870 15.477", "Si 1.574 3.829 18.418", "Si 5.886 1.510 16.191", "N 4.408 2.397 16.377", "Si 3.500 7.982 18.862", "N 4.442 6.504 18.912", "N 3.458 1.560 18.897", "N 8.340 3.623 19.229", "N -0.485 6.904 19.234", "N 3.524 9.579 19.395", "N 3.039 4.033 19.422", "Si 4.506 2.909 19.222", "N 2.323 7.175 19.990", "Si 0.803 7.781 19.605", "Si 5.272 5.462 17.773", "Si 2.954 5.715 19.325", "Si 6.989 3.036 18.555", "N 5.578 4.057 18.646"]}}, "notes_on_the_results": {"doubts": ["One of the structures that were tried didn't converge, or ran out of time, so a lower one may have been missed.", "The clean slab's relaxation reaches its held middle, whose bonds changed by up to 0.9% and whose forces reach 0.6 eV/Å. So a thicker slab may give a lower work."]}, "run_times": ["r²SCAN relaxation of the crystal, in VASP (14 atoms): 213 s on 32 vCPUs (AMD EPYC).", "a search of cuts and their faces on the learned potential PET-MAD (84 atoms): 1,328 s on 16 vCPUs (AMD EPYC).", "r²SCAN relaxation of a slab, in VASP, 3 runs (84 atoms): 4,495 to 17,266 s each on 32 vCPUs (AMD EPYC).", "r²SCAN relaxation of a slab, from a shake, in VASP (84 atoms): 3,658 s on 32 vCPUs (AMD EPYC).", "r²SCAN single point of a slab, in VASP, 6 runs (84 atoms): 925 to 11,642 s each on 32 vCPUs (AMD EPYC).", "r²SCAN single point of the closed cell, in VASP, 2 runs (84 atoms): 157 to 339 s each on 32 vCPUs (AMD EPYC).", "r²SCAN single point of a partly opened cut, in VASP, 11 runs (84 atoms): 342 to 3,358 s each on 32 vCPUs (AMD EPYC, Intel Xeon).", "PBEsol relaxation of the crystal, in VASP (14 atoms): 52 s on 32 vCPUs (AMD EPYC).", "PBEsol single point of the closed cell, in VASP (84 atoms): 245 s on 32 vCPUs (AMD EPYC).", "PBEsol single point of a slab, in VASP, 3 runs (84 atoms): 928 to 2,246 s each on 32 vCPUs (AMD EPYC).", "PBEsol single point of a partly opened cut, in VASP (84 atoms): 310 s on 32 vCPUs (Intel Xeon).", "r²SCAN+rVV10 single point of the closed cell, in VASP (84 atoms): 271 s on 32 vCPUs (AMD EPYC).", "r²SCAN+rVV10 single point of a slab, in VASP, 2 runs (84 atoms): 1,241 to 2,967 s each on 32 vCPUs (AMD EPYC, Intel Xeon).", "r²SCAN+rVV10 single point of a partly opened cut, in VASP (84 atoms): 469 s on 32 vCPUs (AMD EPYC).", "HSE06 single point of the closed cell, in VASP (84 atoms): 4,281 s on 32 vCPUs (Intel Xeon).", "HSE06 single point of a slab, in VASP (84 atoms): 4,675 s on 32 vCPUs (AMD EPYC).", "r²SCAN phonons and stiffness of the unstrained crystal, in VASP (28 atoms): 1,110 s on 32 vCPUs (AMD EPYC)."]}